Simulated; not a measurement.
{"series": "The ideal strength of bcc crystals in uniaxial strain normal to (1 0 0)", "what_changes": "the crystal", "about": "These values are gathered from the members' own records, and the series may have further members that aren't given here. A pair of members is compared in the methods that have both. The methods disagree on it if two put it in opposite orders, each by more than any stated margin, and it's otherwise too close to tell if one is within that margin. Signs are counted likewise. A percentage is null where the mean size is within the margin. Agreement between methods doesn't show that they're right.", "quantities": [{"quantity": "the peak stress, in GPa", "methods_and_checks": ["The ideal strength is the first peak of the true stress against the engineering strain, along a path that keeps the cell's periodicity and the symmetry that the load leaves. It is an upper bound for a crystal with no defects, and real ones usually fail far below it. Each functional followed its own path in VASP 6.6.1 (a patched build). Values of this sort haven't been checked against measurements."], "members": [{"member": "bcc Mo", "note": "In r²SCAN the path becomes unstable at about 11.8% strain and 38.8 GPa, which is 81% of its highest stress, by a soft phonon at q = (0, 0.5, -0.5). Beyond that the crystal would leave this path. It may fail there, or turn into a less symmetric form that carries more, which wasn't followed.", "r2SCAN": 47.7, "PBEsol": 46.5, "RPBE": 41.4}, {"member": "bcc Ta", "note": "In r²SCAN the path becomes unstable at about 18.7% strain and 28.8 GPa, which is 80% of its highest stress, by a long elastic wave that runs along about (0.7, -0.7, 0) in x, y and z and moves the atoms along (0.7, 0.7, 0). Beyond that the crystal would leave this path. It may fail there, or turn into a less symmetric form that carries more, which wasn't followed. In PBEsol there is no peak. The stress hadn't clearly fallen at a strain of 72.0%, where the path was ended. Its highest was 35.7 GPa. In RPBE the structure changes abruptly, or the stress dips, just past 30.0% strain and 30.7 GPa, so its highest stress may be another form's.", "r2SCAN": 35.8, "RPBE": 32.3}, {"member": "bcc W", "note": "In r²SCAN the path becomes unstable at about 17.9% strain and 51.1 GPa, which is 89% of its highest stress, by a soft phonon at q = (0, 0.5, -0.5). Beyond that the crystal would leave this path. It may fail there, or turn into a less symmetric form that carries more, which wasn't followed.", "r2SCAN": 57.3, "PBEsol": 54.7, "RPBE": 49.8}], "agreement": {"margin": 0.2, "all methods": {"on_each_member's_sign": {"agree": 3, "disagree": 0}, "on_each_pair's_order": {"agree": 3, "disagree": 0}}, "RPBE against r2SCAN": {"on_each_member's_sign": {"agree": 3, "disagree": 0}, "on_each_pair's_order": {"agree": 3, "disagree": 0}, "mean_difference": -5.77, "mean_absolute_difference_as_percent_of_the_mean_size": 12.3, "mean_absolute_difference_in_changes_between_members_as_percent_of_their_mean_size": 18.6}, "PBEsol against r2SCAN": {"on_each_member's_sign": {"agree": 2, "disagree": 0}, "on_each_pair's_order": {"agree": 1, "disagree": 0}, "mean_difference": -1.9, "mean_absolute_difference_as_percent_of_the_mean_size": 3.6, "mean_absolute_difference_in_changes_between_members_as_percent_of_their_mean_size": 14.6}}}, {"quantity": "the strain at the peak, in per cent", "methods_and_checks": ["The ideal strength is the first peak of the true stress against the engineering strain, along a path that keeps the cell's periodicity and the symmetry that the load leaves. It is an upper bound for a crystal with no defects, and real ones usually fail far below it. Each functional followed its own path in VASP 6.6.1 (a patched build). Values of this sort haven't been checked against measurements."], "members": [{"member": "bcc Mo", "note": "In r²SCAN the path becomes unstable at about 11.8% strain and 38.8 GPa, which is 81% of its highest stress, by a soft phonon at q = (0, 0.5, -0.5). Beyond that the crystal would leave this path. It may fail there, or turn into a less symmetric form that carries more, which wasn't followed.", "r2SCAN": 27.0, "PBEsol": 24.0, "RPBE": 24.0}, {"member": "bcc Ta", "note": "In r²SCAN the path becomes unstable at about 18.7% strain and 28.8 GPa, which is 80% of its highest stress, by a long elastic wave that runs along about (0.7, -0.7, 0) in x, y and z and moves the atoms along (0.7, 0.7, 0). Beyond that the crystal would leave this path. It may fail there, or turn into a less symmetric form that carries more, which wasn't followed. In PBEsol there is no peak. The stress hadn't clearly fallen at a strain of 72.0%, where the path was ended. Its highest was 35.7 GPa. In RPBE the structure changes abruptly, or the stress dips, just past 30.0% strain and 30.7 GPa, so its highest stress may be another form's.", "r2SCAN": 51.0, "RPBE": 51.0}, {"member": "bcc W", "note": "In r²SCAN the path becomes unstable at about 17.9% strain and 51.1 GPa, which is 89% of its highest stress, by a soft phonon at q = (0, 0.5, -0.5). Beyond that the crystal would leave this path. It may fail there, or turn into a less symmetric form that carries more, which wasn't followed.", "r2SCAN": 30.0, "PBEsol": 30.0, "RPBE": 30.0}], "agreement": {"margin": 2.0, "all methods": {"on_each_member's_sign": {"agree": 3, "disagree": 0}, "on_each_pair's_order": {"agree": 3, "disagree": 0}}, "RPBE against r2SCAN": {"on_each_member's_sign": {"agree": 3, "disagree": 0}, "on_each_pair's_order": {"agree": 3, "disagree": 0}, "mean_difference": -1.0, "mean_absolute_difference_as_percent_of_the_mean_size": 2.8, "mean_absolute_difference_in_changes_between_members_as_percent_of_their_mean_size": 12.5}, "PBEsol against r2SCAN": {"on_each_member's_sign": {"agree": 2, "disagree": 0}, "on_each_pair's_order": {"agree": 1, "disagree": 0}, "mean_difference": -1.5, "mean_absolute_difference_as_percent_of_the_mean_size": 5.3, "mean_absolute_difference_in_changes_between_members_as_percent_of_their_mean_size": 100.0}}}]}